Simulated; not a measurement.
{"property": "segregation of a dopant, solute or vacancy to a planar fault", "host": "Ag", "host_structure": "fcc", "fault": "intrinsic stacking fault on (1 1 1)", "guest": "interstitial N", "series": ["Interstitials at the intrinsic stacking fault on (1 1 1) in fcc Ag"], "definition": "A segregation energy is that of the cell with the guest at a site, less that with it at the reference, 11.9 Å from the fault's middle. A negative one means that the fault binds the guest.", "method": "r²SCAN in VASP 6.6.1, with plane waves and PAW, in a fixed periodic cell of 132 sites, in which the faults lie 26 Å apart and the guest 10.1 Å from its images. The learned potential PET-MAD, which knows no charge, relaxed 11 starts, in the empty spheres near the fault and far from it. r²SCAN relaxed every atom from 6 starts, among them the potential's lowest forms, with no shake to break a start's symmetry. It took the PAW files Ag and N, and our own optimiser moved the atoms. Any Bader charges are critic2's, on VASP's grid, and any moments are within the PAW spheres. The plane waves had a cutoff of 500 eV, with Gaussian smearing of 0.2 eV, and energies are taken to zero width. It was relaxed on 4×4×1 k-points, and its energy is on 6×6×2. Each final structure was run with and without spin, on the coarser mesh, and the lower state kept. PBEsol and RPBE repeated the main sites as single points on r²SCAN's structures, at 500 and 500 eV. The structures were scaled by 0.987 for PBEsol and 1.026 for RPBE, which brings the pure host to that functional's own volume. There is no spin–orbit coupling, and no vibration or temperature. Neighbours are listed out to 3.54 Å, or to 1.22 times the nearest one's distance if that is more. The clean fault's and the perfect crystal's values are from smaller cells, with their own meshes and cutoffs.", "known_errors": "These segregation energies haven't been checked against measurements. Wider or longer cells, or denser k-meshes, moved the energies of ten substitutional solutes in nonmagnetic elemental metals by 0.005 eV (5%) on average, and at most by 0.02. Larger cells weren't tried in compounds. A search with three times the starts and no symmetry changed one of 13 cases drawn at random, none of them an interstitial, by over 0.01 eV. That was Ni in TiN, by 0.06, which can leave its site in several directions. A metal's expansion is an estimate, corrected by the finer mesh's stress and a guessed stiffness, and can differ by 0.05 Å from its relaxed structure's. Any checks and tests that are quoted were made in another program, our DFT code, on like cells. On six nonmagnetic solutes in metals, the two programs' segregation energies differed on average by 0.005 eV (6%) in r²SCAN, and 0.006 (9%) in PBEsol and RPBE.", "segregation_energy_on_the_lowest_site_found_in_the_fault's_own_layers_eV": {"r2SCAN": -0.192, "PBEsol": -0.216, "RPBE": -0.152}, "agreement": "The methods agree on the sign. They span 0.064, or 34% of their mean size.", "sites": [{"height_ang": 0.0, "segregation_energy_eV": {"r2SCAN": -0.192, "PBEsol": -0.216, "RPBE": -0.152}, "r2SCAN": {"neighbours_ang": "6 Ag at 2.204", "bader_charge_e": -1.0, "segregation_on_the_coarser_mesh_eV": -0.207}}, {"height_ang": 1.18, "segregation_energy_eV": {"r2SCAN": 0.469}, "r2SCAN": {"neighbours_ang": "3 Ag at 2.072, 1 Ag at 2.310, 1 Ag at 2.316, 3 Ag at 3.301", "bader_charge_e": -1.0, "segregation_on_the_coarser_mesh_eV": 0.505}}, {"height_ang": 2.34, "segregation_energy_eV": {"r2SCAN": -0.105}, "r2SCAN": {"neighbours_ang": "3 Ag at 2.193, 3 Ag at 2.213", "bader_charge_e": -1.0, "segregation_on_the_coarser_mesh_eV": -0.098}}, {"height_ang": 4.75, "segregation_energy_eV": {"r2SCAN": -0.003}, "r2SCAN": {"neighbours_ang": "6 Ag at 2.201", "bader_charge_e": -1.0, "segregation_on_the_coarser_mesh_eV": 0.0}}, {"height_ang": -11.86, "role": "the reference", "stands_at_eV": 0.0, "r2SCAN": {"neighbours_ang": "6 Ag at 2.203", "bader_charge_e": -1.0}}, {"height_ang": -12.39, "segregation_energy_eV": {"r2SCAN": 0.596}, "r2SCAN": {"neighbours_ang": "1 Ag at 2.063, 3 Ag at 2.077, 6 Ag at 3.392, 3 Ag at 3.400, 3 Ag at 3.508", "bader_charge_e": -0.9, "segregation_on_the_coarser_mesh_eV": 0.582}}], "relaxation_volume_at_the_reference_from_the_cell's_pressure_r2SCAN_ang3": 11.5, "clean_fault_r2SCAN": {"energy_mJ_per_m2": 19.3, "expansion_along_the_normal_ang": 0.02, "volume_for_each_site_ang3": 17.33}, "perfect_crystal_r2SCAN": {"space_group": "Fm-3m (225)", "unstrained_cell_to_which_the_indices_refer": {"a_ang": 4.106, "b_ang": 4.106, "c_ang": 4.106, "alpha": 90.0, "beta": 90.0, "gamma": 90.0}, "bulk_modulus_at_fixed_shape_and_sites_GPa": 103}, "structures_r2SCAN": {"about": "The atoms are those nearest the guest, in Å from it, with z along the fault's normal.", "cell_ang": [[8.711, -5.029, 0.0], [0.0, 10.058, 0.0], [0.0, 0.0, 26.105]], "at_a_height_of_0.0_ang": ["N 0.000 0.000 0.000", "Ag 0.000 -1.793 -1.282", "Ag 1.553 -0.896 1.282", "Ag 1.553 0.896 -1.282", "Ag -1.553 -0.896 1.282", "Ag -1.553 0.896 -1.282", "Ag 0.000 1.793 1.282", "Ag 2.910 1.680 1.202", "Ag 2.910 -1.680 -1.202", "Ag 0.000 -3.360 1.202", "Ag 0.000 3.360 -1.202", "Ag -2.910 1.680 1.202", "Ag -2.910 -1.680 -1.202", "Ag 1.456 -0.841 -3.603", "Ag 0.000 -1.682 3.603", "Ag 1.456 0.841 3.603", "Ag -1.456 -0.841 -3.603", "Ag 0.000 1.682 -3.603", "Ag -1.456 0.841 3.603", "Ag -2.920 3.369 -1.198", "Ag -1.458 4.213 1.198", "Ag 1.458 -4.213 -1.198", "Ag 2.920 -3.369 1.198", "Ag 2.921 1.687 -3.593", "Ag 2.921 -1.687 3.593", "Ag 0.000 -3.373 -3.593", "Ag 0.000 3.373 3.593", "Ag -2.921 1.687 -3.593", "Ag -2.921 -1.687 3.593"], "at_the_reference": ["N 0.000 0.000 0.000", "Ag -1.550 -0.895 -1.284", "Ag 1.551 0.896 1.282", "Ag 0.000 1.789 -1.284", "Ag 1.550 -0.895 -1.284", "Ag 0.000 -1.791 1.282", "Ag -1.551 0.896 1.282", "Ag -2.908 -1.679 1.197", "Ag 2.908 -1.679 1.197", "Ag 0.000 3.358 1.197", "Ag 2.910 1.680 -1.198", "Ag 0.000 -3.360 -1.198", "Ag -2.910 1.680 -1.198", "Ag 0.000 0.000 3.595", "Ag 0.000 0.000 -3.599", "Ag -1.458 4.211 -1.199", "Ag 2.918 -3.368 -1.199", "Ag 1.457 -4.213 1.197", "Ag -2.920 3.369 1.197", "Ag 1.456 2.530 3.594", "Ag 2.919 -0.004 3.594", "Ag -1.463 -2.526 3.594", "Ag 1.463 -2.526 3.594", "Ag -2.919 -0.004 3.594", "Ag -1.456 2.530 3.594", "Ag 1.463 2.526 -3.596", "Ag 2.919 0.004 -3.596", "Ag -1.456 -2.530 -3.596", "Ag 1.456 -2.530 -3.596", "Ag -2.919 0.004 -3.596"]}, "run_times": ["r²SCAN relaxation of the perfect crystal, in VASP (1 atoms): 360 s on 16 vCPUs (AMD EPYC).", "r²SCAN relaxation of a fault, with single points of it and of the perfect crystal, in VASP (11 atoms): 1,872 s on 32 vCPUs (AMD EPYC).", "a search of a guest's sites and forms on the learned potential PET-MAD (132 atoms): 62 s on 16 vCPUs (AMD EPYC).", "r²SCAN runs of the wide cell without a guest, in VASP, 2 runs (132 atoms): 6,822 to 11,358 s each on 32 vCPUs (AMD EPYC, Intel Xeon).", "r²SCAN relaxation and single point of a guest at one site, in VASP, 6 runs (133 atoms): 10,571 to 11,793 s each on 32 vCPUs (AMD EPYC).", "PBEsol search for the perfect crystal's volume, in VASP (1 atoms): 79 s on 16 vCPUs (AMD EPYC).", "PBEsol single points on r²SCAN's structures, in VASP, 2 runs (133 atoms): 4,751 to 5,789 s each on 32 vCPUs (AMD EPYC).", "RPBE search for the perfect crystal's volume, in VASP (1 atoms): 108 s on 16 vCPUs (AMD EPYC).", "RPBE single points on r²SCAN's structures, in VASP, 2 runs (133 atoms): 6,005 to 7,154 s each on 32 vCPUs (AMD EPYC)."]}